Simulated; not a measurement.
{"formula": "GdOs2GeSi", "space_group": "I4mm", "property": "Bader charges", "method": {"name": "r²SCAN, with Bader's analysis of the density", "program": "our DFT code", "known_error": "In our tests on over 100 crystals, our DFT code's and VASP's mean charges of an element differed by 0.01 e in the median, and by about 0.3 e at most, in perchlorates, where our DFT code's match a calculation with all the electrons."}, "notes": ["A Bader charge is not an oxidation state: in a salt it's usually smaller, and in an alloy it also counts how the atoms share the space.", "Our own script averages the atoms' charges, and gives any maximum of the density on a bond between two like atoms of a non-metal or metalloid to those atoms.", "Electrons between the atoms, as in an electride, count as an atom's unless the density has a maximum there.", "The values leave out spin–orbit coupling.", "The remaining notes are on the crystal's structure and ground state.", "r²SCAN can choose the wrong magnetic order in a metal."], "caution": "The crystal's structure or ground state is in some doubt; see the notes after the results.", "values": {"mean_charges_e": {"Gd": 1.68, "Os": -1.18, "Ge": -0.17, "Si": 0.86}, "mean_basin_volumes_Å3": {"Gd": 16.7, "Os": 21.2, "Ge": 16.2, "Si": 11.6}}, "structure": {"cell": {"a": 4.201, "c": 9.831}, "sites": [["Gd", "2a", 0, 0, 0], ["Os", "4b", 0, 0.5, 0.2465], ["Ge", "2a", 0, 0, 0.377], ["Si", "2a", 0, 0, 0.6351]], "relaxed_in": "r²SCAN", "starting_structure": "a guess, made by putting other elements into another crystal's structure, and relaxing or resizing it with learned potentials"}, "ground_state": {"method": "r²SCAN", "program": "our DFT code", "energy_above_hull_meV_per_atom": 6, "magnetic_order": "ferromagnetic", "kind_of_order_is_decided_in_this_method": false}, "notes_on_the_results": {"notes": ["The remaining notes are on the crystal's structure and ground state.", "The magnetic order is undecided, since the lowest states are too close to rank with confidence."]}, "run_times": {"this_property": ["Our DFT code, r²SCAN single point with Bader charges (5 atoms, 1,152 k-points, spin-polarised): 47 s on 4 vCPUs (AMD EPYC)."]}}